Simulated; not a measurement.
{"film": "amorphous In–Zn oxide (In:Zn = 1:1)", "defect": "one H in an oxygen vacancy", "series": "Single H atoms in oxygen vacancies in amorphous In–Zn oxide (In:Zn = 1:1), from site to site", "method": "Plane-wave PAW DFT in our DFT code, at the one k-point (¼, ¼, ¼) and at the film's own fixed lattice. r²SCAN found the structures, with the middle of a smooth cutoff at 330 eV in the searches and then at 540 eV. HSE06, DD-PBE0 and HISS are single points at those structures, at 510 eV. DD-PBE0 has 1/ε∞ = 0.248 of exact exchange, by the film's calculated ε∞, and HISS is a double range-separated hybrid. An even number of electrons was relaxed without spin, and then tested for a lower magnetic state in r²SCAN, but in the hybrids only at saddles with a narrow gap. \"HSE06, relaxed\" is no single point, but has each structure converged again in HSE06. At each charge DFT relaxed starting structures about the site, and for a full shell that stayed there a learned potential proposed more. The lowest form at the site was taken, which needn't be the lowest in the cell. Where hops were searched, it then settled, step by step, into any lower minimum that it reaches with its electrons kept, either over less than 0.2 eV or, if that minimum is no hop away, by a way no higher than its lowest hop. Values are for the settled form unless they say otherwise. Only forms with the H on metal were searched, and a hydroxyl beside trapped electrons may lie lower. Further electrons count as the defect's if a metal within 4.2 Å of the H has a good share of them, so their trap may be a new bond beside it. Some starts at −1 moved metals or an O by 1 to 3 Å to make room for one, and how fast such a form arises is unknown. The learned potential followed up only the first round of those starts, and only where that gave a new or lower form. A hop moves an O or H by over 1.5 Å to another site, or changes what an H is bonded to. It keeps any trapped electrons at every minimum and saddle on its way, and in r²SCAN has a barrier back of at least 0.15 eV. Its barrier is r²SCAN's highest saddle over the start, with no zero-point energy or correction for images. Where it has several, those within 0.1 eV of that one were tested too, and some lower ones, as where its prefactor is large. Its rate adds the waiting time over any of them that lengthens the wait by a quarter or more in some method. An untested one may still be the slowest. A rate is along that one way, and counts no time in any minimum but the start. A hop's end may fall further. A single hop may be undone, so these aren't the activation energies of diffusion. Climbing-image nudged elastic bands (NEBs) ran towards the likeliest neighbouring minima. A saddle was sought at each hump, and any that converged was relaxed down both sides, until saddles, or NEBs with no hump, joined the two ends, or a few rounds had run. The lowest hops found are given, with each sort of end in turn. Rates are from harmonic transition-state theory with quantum modes and no thermal expansion, times Skodje and Truhlar's tunnelling factor for a parabolic barrier. A prefactor is one saddle's rate divided by exp(−barrier/kT), so it includes the zero-point energy, which the barrier leaves out. Every method's rate has r²SCAN's prefactor, in which any other mode within 15 cm⁻¹ of zero counts as 15. The modes are the whole cell's, at the lower cutoff. Structures and charges are r²SCAN's. In, Ga and Zn count as bonded to O within 2.65, 2.35 and 2.5 Å, and to H within 2.45, 2.2 and 2.25. A bond to O is broken or made if it passes that by 0.15 Å on both sides. Coordinates are in Å from the O, the vacant site, the H or the middle of two H.", "film's_making": "The film is modelled by 7 cubic, periodic and stoichiometric cells of 162 atoms, with no surface and no hydrogen of their own. A learned potential cooled each from a melt, at 10 K/ps from 1,900 to 700 K, at no pressure. 5 more of this film's cells were dropped for beginning to crystallise. r²SCAN relaxed the cells to zero pressure, though a cube keeps a shear stress of about 1 GPa, and aged them: it put a vacancy (neutral, and +2) or a proton at each O, or a hydride beside each metal atom, relaxed, undid that and relaxed again, and kept any form that was over 0.04 eV lower with no O–O or metal–metal bond. A wider search can still find lower ones. A sputtered or ALD film isn't made so, and its structure may differ.", "known_errors": "At 34 sites r²SCAN's search was repeated with twice the effort and another seed. Of their 50 lowest barriers, 37 stayed within 0.05 eV. The rest moved by a median of 24%, and three several-fold, mostly as the defect began in another form. At the full cutoff and with opposite finite differences, 12 hops' r²SCAN prefactors moved by 0.08 of a decade (root mean square; 20%), but the harmonic approximation itself wasn't tested. Converged again in cells eight times as large, in r²SCAN at the lower cutoff, 61 barriers moved by 0.10 eV (root mean square; 12% of their mean), and most where the defect rearranges the film widely. Nine more had saddles whose filled level lay over r²SCAN's conduction edge or within 0.3 eV of it, and at least four of those ionised. Even with their electrons kept at the defect, the nine fell by 25% on average (17% in HSE06 at those structures), and two by over 75%. At the same structures, 31 r²SCAN barriers differed in VASP by 0.05 eV (root mean square; 6%). Against the RPA at the same structures, 36 barriers of defects with H were on average 12% lower in r²SCAN, and 7 to 8% in HSE06 and DD-PBE0, while HISS's scattered by 12%. For 24 of bare vacancies, the root mean square difference was 5% in HSE06 and DD-PBE0, 10% in r²SCAN and 14% in HISS.", "lab_check": "We found no measured barrier or rate that is known to be this defect's, so these values are unchecked. Models of films' anneals and transistors' drift that were built on like calculations have missed their tests against measurements.", "cell": {"atoms": "In36 Zn36 O90", "side_Å": 12.78, "film's_density_g/cm³": 6.32}, "site": "cell 6, site 132 (InZn3), an O that was chosen at random, apart from its cell's others", "charges": [{"charge": "+1", "start": {"vacant_O_site_in_the_perfect_film": {"its_metals_(and_how_many_O_each_has)": "Zn at 2.04 Å (4 O), Zn at 2.08 Å (4 O), Zn at 2.11 Å (5 O), In at 2.14 Å (6 O)", "Bader_charge_e": -1.3, "electron's_potential_energy_over_the_mean_at_O_eV": -0.16}, "hydrogen_is": "H on metal", "hydrogen": [{"nearest_O_Å": 2.852, "its_metals": "Zn at 1.77 Å (3 O), In at 2.00 Å (5 O)", "Bader_charge_e": -0.46}]}, "search": "49 relaxations at neighbouring places, 35 NEBs and 34 saddles", "ionising": "It can give electrons to the conduction band, as it becomes a hydroxyl. In r²SCAN the lowest such way found has its top 1.92 eV over the start. That is only an upper bound, and has no rate, since the band lies well over its true edge at this k-point.", "hops": [{"hop": "from H on metal to a hydroxyl", "saddles_on_the_way": 2, "H_moves_Å": [2.26], "film's_change": {"furthest_move": "Zn by 1.08 Å", "move_over_0.5_Å": "3 Zn, 1 In and 1 O", "bonds_broken": "3 In–O and 4 Zn–O", "bonds_made": "1 In–O and 3 Zn–O"}, "saddle": {"its_unstable_mode_moves_most": "H", "hydrogen": [{"nearest_O_Å": 1.486, "its_metals": "Zn at 1.88 Å (3 O), In at 2.03 Å (5 O)", "Bader_charge_e": -0.1}], "atoms_within_3.5_Å_of_the_moving_H_xyz": "H 0.00 0.00 0.00; O -0.33 -1.45 0.03; Zn -1.03 1.58 0.05; In 0.68 -0.35 1.88; O -1.41 -0.21 2.33; Zn 0.52 -2.47 -1.42; In -2.60 -1.06 0.84; O -2.85 0.76 -0.18; Zn 0.93 2.54 -1.64; O -1.02 2.54 -1.69; O 1.62 -2.29 1.86; Zn -0.24 -3.13 1.34", "imaginary_wavenumber_cm⁻¹": 1337}, "end": {"hydrogen_is": "a hydroxyl", "hydrogen": [{"nearest_O_Å": 0.972, "next_O_Å": 2.83, "between_those_O_Å": 2.92, "nearest_O's_metals": "Zn at 2.00 Å (4 O), Zn at 2.22 Å (5 O), In at 2.56 Å (6 O)", "Bader_charge_e": 0.5}], "trapped_electrons": {"of_the_highest_filled_level": "In with 4 O has 21% (and gains 0.79 e), Zn with 3 O has 10% (and gains 0.26 e)", "closest_of_those_metals": "In–Zn at 3.04 Å, against 3.25 in the perfect film"}}, "end_over_the_start_eV": {"r²SCAN": 0.13, "HSE06": 0.03, "DD-PBE0": 0.03, "HISS": 0.07, "HSE06, relaxed": 0.03}, "barrier_eV": {"r²SCAN": 1.43, "HSE06": 1.5, "DD-PBE0": 1.52, "HISS": 1.7, "HSE06, relaxed": 1.5}, "barrier's_range_across_methods": {"eV": 0.27, "percent_of_their_mean": 17}, "zero-point_change_eV": -0.03, "rates": {"100 °C": {"prefactor_THz": 180.0, "log10_of_the_rate_per_second": {"r²SCAN": -5.1, "HSE06": -6.1, "DD-PBE0": -6.2, "HISS": -8.7, "HSE06, relaxed": -6.0}, "range_in_decades": 3.6, "H's_rate_over_D's": 4.0}, "250 °C": {"prefactor_THz": 63.0, "log10_of_the_rate_per_second": {"r²SCAN": 0.0, "HSE06": -0.7, "DD-PBE0": -0.8, "HISS": -2.6, "HSE06, relaxed": -0.7}, "range_in_decades": 2.6, "H's_rate_over_D's": 2.1}, "400 °C": {"prefactor_THz": 46.0, "log10_of_the_rate_per_second": {"r²SCAN": 2.9, "HSE06": 2.4, "DD-PBE0": 2.3, "HISS": 0.9, "HSE06, relaxed": 2.4}, "range_in_decades": 2.0, "H's_rate_over_D's": 1.7}}}, {"hop": "H moves among the metals", "saddles_on_the_way": 2, "H_moves_Å": [2.84], "film's_change": {"furthest_move": "Zn by 0.50 Å"}, "saddle": {"its_unstable_mode_moves_most": "H", "hydrogen": [{"nearest_O_Å": 2.702, "its_metals": "Zn at 1.70 Å (4 O), Zn at 2.18 Å (4 O)", "Bader_charge_e": -0.47}], "atoms_within_3.5_Å_of_the_moving_H_xyz": "H 0.00 0.00 0.00; Zn -0.04 0.05 -1.70; Zn -0.61 -2.09 0.14; Zn -0.14 2.64 -0.14; O -1.40 -1.40 1.84; O -1.19 -1.68 -1.77; O 0.88 2.04 -1.60; O 1.14 -2.97 0.35; O 1.43 -1.09 -2.67; O -1.48 1.35 -2.58; O 2.93 -0.45 1.55; O -2.11 2.69 -0.25", "imaginary_wavenumber_cm⁻¹": 137}, "end": {"hydrogen_is": "H on metal", "hydrogen": [{"nearest_O_Å": 2.632, "its_metals": "Zn at 1.70 Å (4 O), Zn at 1.86 Å (4 O)", "Bader_charge_e": -0.45}]}, "end_over_the_start_eV": {"r²SCAN": 1.33, "HSE06": 1.34, "DD-PBE0": 1.34, "HISS": 1.37, "HSE06, relaxed": 1.33}, "barrier_eV": {"r²SCAN": 1.52, "HSE06": 1.5, "DD-PBE0": 1.5, "HISS": 1.5, "HSE06, relaxed": 1.48}, "barrier's_range_across_methods": {"eV": 0.04, "percent_of_their_mean": 3}, "zero-point_change_eV": 0.03, "rates": {"100 °C": {"prefactor_THz": 4.0, "log10_of_the_rate_per_second": {"r²SCAN": -8.0, "HSE06": -7.6, "DD-PBE0": -7.7, "HISS": -7.7, "HSE06, relaxed": -7.4}, "range_in_decades": 0.6, "H's_rate_over_D's": 1.2}, "250 °C": {"prefactor_THz": 4.9, "log10_of_the_rate_per_second": {"r²SCAN": -2.0, "HSE06": -1.7, "DD-PBE0": -1.8, "HISS": -1.8, "HSE06, relaxed": -1.6}, "range_in_decades": 0.4, "H's_rate_over_D's": 1.1}, "400 °C": {"prefactor_THz": 5.4, "log10_of_the_rate_per_second": {"r²SCAN": 1.3, "HSE06": 1.5, "DD-PBE0": 1.5, "HISS": 1.5, "HSE06, relaxed": 1.6}, "range_in_decades": 0.3, "H's_rate_over_D's": 1.1}}}, {"hop": "from H on metal to a hydroxyl", "saddles_on_the_way": 1, "H_moves_Å": [2.68], "film's_change": {"furthest_move": "Zn by 0.98 Å", "move_over_0.5_Å": "1 Zn", "bonds_broken": "2 Zn–O", "bonds_made": "1 Zn–O"}, "saddle": {"its_unstable_mode_moves_most": "H", "hydrogen": [{"nearest_O_Å": 1.465, "its_metals": "Zn at 1.85 Å (3 O), Zn at 1.95 Å (4 O)", "Bader_charge_e": -0.09}], "atoms_within_3.5_Å_of_the_moving_H_xyz": "H 0.00 0.00 0.00; O 0.43 1.31 -0.48; Zn -1.76 -0.56 -0.04; Zn 0.31 0.98 1.66; Zn -0.08 0.50 -2.38; O -1.94 0.30 -1.79; O 2.27 0.88 1.57; O -2.50 0.62 1.36; Zn 2.50 1.68 -0.39; In -0.12 -2.69 1.78; In 2.89 -1.06 1.03; O -0.23 0.31 3.40; O 3.33 -0.16 -0.85; O 1.23 -0.67 -3.17", "imaginary_wavenumber_cm⁻¹": 1342}, "end": {"hydrogen_is": "a hydroxyl", "hydrogen": [{"nearest_O_Å": 0.973, "next_O_Å": 1.91, "between_those_O_Å": 2.87, "nearest_O's_metals": "Zn at 2.00 Å (4 O), Zn at 2.17 Å (6 O), In at 2.21 Å (6 O)", "Bader_charge_e": 0.58}], "trapped_electrons": {"of_the_highest_filled_level": "In with 4 O has 23% (and gains 0.75 e), Zn with 3 O has 12% (and gains 0.25 e)", "closest_of_those_metals": "In–Zn at 2.92 Å, against 3.25 in the perfect film"}}, "end_over_the_start_eV": {"r²SCAN": -0.05, "HSE06": -0.06, "DD-PBE0": -0.05, "HISS": 0.08, "HSE06, relaxed": -0.08}, "barrier_eV": {"r²SCAN": 1.55, "HSE06": 1.68, "DD-PBE0": 1.7, "HISS": 1.99, "HSE06, relaxed": 1.67}, "barrier's_range_across_methods": {"eV": 0.44, "percent_of_their_mean": 26}, "zero-point_change_eV": -0.07, "rates": {"100 °C": {"prefactor_THz": 930.0, "log10_of_the_rate_per_second": {"r²SCAN": -5.9, "HSE06": -7.7, "DD-PBE0": -7.9, "HISS": -11.8, "HSE06, relaxed": -7.5}, "range_in_decades": 5.9, "H's_rate_over_D's": 4.1}, "250 °C": {"prefactor_THz": 290.0, "log10_of_the_rate_per_second": {"r²SCAN": -0.4, "HSE06": -1.7, "DD-PBE0": -1.9, "HISS": -4.7, "HSE06, relaxed": -1.6}, "range_in_decades": 4.2, "H's_rate_over_D's": 2.1}, "400 °C": {"prefactor_THz": 190.0, "log10_of_the_rate_per_second": {"r²SCAN": 2.7, "HSE06": 1.7, "DD-PBE0": 1.6, "HISS": -0.6, "HSE06, relaxed": 1.8}, "range_in_decades": 3.3, "H's_rate_over_D's": 1.8}}}]}], "note_on_the_runs": "A run of rough relaxations has up to four, with the time of all and the steps of the longest.", "run_times": ["rough r²SCAN relaxations of a search, in our DFT code, 18 runs (162 atoms): 272 to 1,087 s each on 8 vCPUs (AMD EPYC, Intel Xeon).", "rough r²SCAN bands, with their saddles and descents, in our DFT code, 35 runs (162 atoms): 118 to 1,403 s each on 8 vCPUs (AMD EPYC, Intel Xeon).", "r²SCAN saddle search and single point, in our DFT code, 4 runs (162 atoms): 190 to 215 s each on 8 vCPUs (AMD EPYC).", "single points in HSE06, DD-PBE0, HISS, with the search for lower states, in our DFT code, 6 runs (162 atoms): 35 to 97 s each on one H200.", "HSE06 saddle search and single point, in our DFT code, 3 runs (162 atoms): 27 to 30 s each on one H200.", "r²SCAN relaxation and single point, in our DFT code, 3 runs (162 atoms): 139 to 239 s each on 8 vCPUs (AMD EPYC).", "HSE06 relaxation and single point, in our DFT code, 3 runs (162 atoms): 19 to 22 s each on one H200.", "the whole cell's rough r²SCAN force constants, by finite differences, in our DFT code, 4 runs (162 atoms): 148 to 172 s each on one H200."]}